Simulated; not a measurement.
{"material": "Pm-3m YMg(100) on Pnma Ca₂Sn(001)", "family": "metals on semiconductors and insulators", "design": {"substrate": "Ca2Sn", "film": "YMg", "fit": 1}, "method": "One abrupt interface between two stoichiometric slabs in vacuum, at 0 K, with the film strained to the substrate. Indices are on the axes of each space group's standard setting. Each crystal was relaxed beforehand in r²SCAN+rVV10 in VASP. The learned potential PET-MAD ranked its faces and endings, and with D3 chose the arrangement, and but for magnetic metals and some other magnets set the film's thinning and inner displacements and each slab's far face, which DFT holds as they are. r²SCAN+rVV10 in our DFT code (PAW, 480 eV, dipole correction) relaxed up to 6 Å on each side of the interface, and the same atoms of each slab alone, for up to three pairs of endings. The values are those of the pair with the highest work of separation less the cost of its two cuts, which is the potential's less what the bare slabs gain in DFT. Band edges are those of the unstrained bulk crystals in HSE06, plus any spin–orbit shift from r²SCAN in VASP, lined up by the atoms' potentials in each slab's middle, and followed to the interface along any field there.", "check_against_measurements": {"summary": "The barriers were compared with published measurements on 249 pairs, whatever face was measured and with a pair's two barriers related by its measured gap, and were 0.45 eV off for electrons and 0.53 for holes (root mean square), with the largest misses on wide gaps. Their differences between two substrates under one metal beat predicting none, though for electrons only narrowly without the gaps of over 5 eV, but those between two metals on one substrate didn't: they were 0.44 eV off against 0.38, though 70% of those measured at 0.2 eV or more had the right sign. The works were compared with those of 62 pairs, mostly from liquid drops on ceramics or glass and then raised by 28% (the median by which the solid metals' calculated surface energies exceed their liquids' measured surface tensions), and were 0.76 J/m² too high on average, most of all on nitrides, SiC and diamond, and their differences were worse than predicting none (1.04 against 0.54 J/m²). The dipole is unchecked. Where two metals' barriers were calculated to differ by 0.65 eV or more, the measured difference was typically a third of that, so a ranking of metals is the calculation's, and may not hold in real contacts. The 25 electron barriers that were calculated at 0.6 eV or less, with 1.5 eV or more for holes, were 0.5 eV too low on average. About a fifth of the library was added after this comparison: most of its magnets, ordered alloys and semimetals, every crystal of over 24 atoms, and those with Pr, Nd or a noble gas. Eleven electron barriers with those metals, seven of them Cr's, were then 0.77 eV off, or 0.43 without Cr on BN, which was 2.2 eV too low. Three more were stopped unfinished.", "properties": {"electron barrier": {"bar": "missed, with an error in a change of substrate of 0.63 eV, against a bar of 0.40 and 1.31 for predicting no change", "least_change_taken_as_resolved": "0.65 eV"}, "hole barrier": {"bar": "missed, with an error in a change of substrate of 0.80 eV, against a bar of 0.40 and 1.71 for predicting no change", "least_change_taken_as_resolved": "0.8 eV"}}, "failed": {"a barrier's change between two metals on one substrate": "an error of 0.44 eV, against a bar of 0.40 and 0.38 for predicting no change", "work of separation": "an error in a change of 1.04 J/m², against a bar of 0.45 and 0.54 for predicting no change"}}, "known_limit": "Against measurements of liquid metals on crystals with a gap, this method's works of separation did worse than predicting no change. They are those of ideal, clean faces, and can be many times the measured ones, above all on diamond, SiC and nitrides.", "warnings": ["Nothing tests how far the two crystals would react in time, or whether this interface could be grown. Other faces, endings or oxygen contents can give very different values."], "caution": "Some of these results are doubtful; see the notes after them.", "substrate": {"formula": "Ca2Sn", "space_group": "Pnma", "lattice_lengths_A": [7.907, 5.04, 9.531], "face": "(001)", "cells_in_the_ending": 1, "outer_planes_before_relaxing": "Ca, Sn at 0.7 Å, Ca at 1.1 Å, Ca at 2.4 Å", "on_the_relaxed_bare_face": "each element's outermost atom lies at a depth of 0.0 Å for Ca and 0.5 Å for Sn", "hse06_gap_eV": 0.38, "r2scan_rvv10_gap_without_spin_orbit_coupling_eV": 0.31, "spin_orbit_coupling_included": true, "bare_ionisation_energy_eV": 2.77, "bare_electron_affinity_eV": 2.39}, "film": {"formula": "YMg", "space_group": "Pm-3m", "lattice_lengths_A": [3.802, 3.802, 3.802], "face": "(100)", "cells_in_the_ending": 1, "outer_planes_before_relaxing": "Y, Mg at 1.9 Å", "on_the_relaxed_bare_face": "each element's outermost atom lies at a depth of 0.0 Å for Y and 1.8 Å for Mg", "note": "The lattice lengths are the unstrained crystal's, and the bare levels the strained film's.", "bare_work_function_eV": 3.01}, "fit": "8 cells of YMg(100) on 3 of Ca₂Sn(001), with [010] along [100], in 119.6 Å² and 154 atoms; the film is strained by +4.0% and −0.6% in the plane and −1.9% along its normal", "values": {"electron_barrier_eV": 0.43, "hole_barrier_eV": -0.05, "work_of_separation_J_per_m2": 1.22, "shortest_distance_across_A": 3.08, "interface_dipole_eV": 0.19}, "standard_errors": {"electron_barrier_eV": 0.2, "hole_barrier_eV": 0.2, "interface_dipole_eV": 0.2}, "definitions": {"electron_barrier_eV": "The substrate's conduction edge less the Fermi level.", "hole_barrier_eV": "The Fermi level less the substrate's valence edge.", "work_of_separation_J_per_m2": "The energy to part the interface into two relaxed slabs, with the film still strained.", "shortest_distance_across_A": "The shortest distance between an atom of the substrate and one of the film.", "interface_dipole_eV": "How far joining raises the film's levels against the substrate's, from where a common vacuum level puts them.", "standard_errors": "Rough allowances for tied endings, a field in a slab, charge in r²SCAN's bands or a semimetal's gap on the k-mesh. They aren't statistical, and leave out the method's own error."}, "search": ["the learned potential PET-MAD, with D3's dispersion, relaxed 32 placings of 2 pairs of endings, and has a work of separation of 1.38 J/m² for this one", "Ca₂Sn ends, before relaxing and in one cell of its face, in Ca, Sn at 0.7 Å, Ca at 1.1 Å, Ca at 2.4 Å", "YMg ends, before relaxing and in one cell of its face, in Y, Mg at 1.9 Å"], "other_endings": ["in the same DFT with YMg ending in Mg, Y at 1.9 Å, which ranks 0.11 J/m² behind: electron barrier 0.44 eV, hole barrier −0.06 eV, dipole +0.77 eV and work of separation 1.12 J/m², with a bare work function of 3.60 eV for YMg and Mg–Sn nearest across (its joined cell's furthest atom, of Mg, moved 1.11 Å; less sure, for charge in r²SCAN's own bands and a negative barrier)"], "bonding": "shortest distance across 3.08 Å (Y–Sn, the film's atom first); contacts within 1.17 times their covalent radii and 0.7 Å of both atoms' shortest: Y–Sn 4.2 per nm² at 3.08–3.69 Å, Y–Ca 8.4 per nm² at 3.30–3.91 Å", "structure": {"cell_A": [[0.0, 7.907, 0.0], [-15.121, 0.0, 0.0], [0.0, 0.0, 51.2]], "symbols": "Ca Sn Ca Ca Sn Ca Ca Sn Ca Ca Sn Ca Ca Sn Ca Ca Sn Ca Ca Sn Ca Ca Sn Ca Ca Sn Ca Ca Sn Ca Ca Sn Ca Ca Sn Ca Ca Sn Ca Ca Sn Ca Ca Sn Ca Ca Sn Ca Ca Sn Ca Ca Sn Ca Ca Sn Ca Ca Sn Ca Ca Sn Ca Ca Sn Ca Ca Sn Ca Ca Sn Ca Ca Sn Ca Ca Sn Ca Ca Sn Ca Ca Sn Ca Ca Sn Ca Ca Sn Ca Mg Y Mg Y Mg Y Mg Y Mg Y Mg Y Mg Y Mg Y Mg Y Mg Y Mg Y Mg Y Mg Y Mg Y Mg Y Mg Y Mg Y Mg Y Mg Y Mg Y Mg Y Mg Y Mg Y Mg Y Mg Y Mg Y Mg Y Mg Y Mg Y Mg Y Mg Y Mg Y", "substrate_atoms": 90, "positions_from_the_learned_potential_A": [[-6.3, 3.78, 6.81], [-8.82, 2.05, 7.38], [-8.83, 6.81, 7.51], [-6.3, 1.15, 8.97], [-6.31, 5.93, 9.28], [-8.82, 3.79, 10.06], [-8.82, 7.76, 11.26], [-6.3, 1.98, 12.01], [-6.3, 5.2, 12.37], [-8.82, 2.71, 13.73], [-8.82, 5.93, 14.09], [-6.3, 0.18, 14.8], [-6.3, 4.13, 16.07], [-8.82, 1.97, 16.77], [-8.82, 6.67, 17.14], [-6.3, 1.24, 18.49], [-6.3, 5.93, 18.86], [-8.82, 3.77, 19.57], [-8.82, 7.73, 20.83], [-6.3, 1.98, 21.54], [-6.3, 5.2, 21.91], [-8.82, 2.71, 23.26], [-8.82, 5.93, 23.62], [-6.29, 0.2, 24.32], [-6.3, 4.05, 25.58], [-8.77, 1.93, 26.29], [-8.7, 6.73, 26.71], [-6.23, 1.12, 28.34], [-6.22, 5.74, 28.5], [-9.0, 3.87, 28.84], [-1.26, 3.78, 6.81], [-3.78, 2.05, 7.38], [-3.79, 6.81, 7.51], [-1.26, 1.15, 8.97], [-1.27, 5.93, 9.28], [-3.78, 3.79, 10.06], [-3.78, 7.76, 11.26], [-1.26, 1.98, 12.01], [-1.26, 5.2, 12.37], [-3.78, 2.71, 13.73], [-3.78, 5.93, 14.09], [-1.26, 0.18, 14.8], [-1.26, 4.13, 16.07], [-3.78, 1.97, 16.77], [-3.78, 6.67, 17.14], [-1.26, 1.24, 18.49], [-1.26, 5.93, 18.86], [-3.78, 3.77, 19.57], [-3.78, 7.73, 20.83], [-1.26, 1.98, 21.54], [-1.26, 5.2, 21.91], [-3.78, 2.71, 23.26], [-3.78, 5.93, 23.62], [-1.27, 0.19, 24.34], [-1.26, 4.06, 25.56], [-3.79, 1.87, 26.23], [-3.8, 6.68, 26.66], [-1.35, 1.1, 28.29], [-1.34, 5.78, 28.42], [-3.73, 3.78, 28.71], [-11.34, 3.78, 6.81], [-13.86, 2.05, 7.38], [-13.87, 6.81, 7.51], [-11.34, 1.15, 8.97], [-11.35, 5.93, 9.28], [-13.86, 3.79, 10.06], [-13.86, 7.76, 11.26], [-11.34, 1.98, 12.01], [-11.34, 5.2, 12.37], [-13.86, 2.71, 13.73], [-13.86, 5.93, 14.09], [-11.34, 0.18, 14.8], [-11.34, 4.13, 16.07], [-13.86, 1.97, 16.77], [-13.86, 6.67, 17.14], [-11.34, 1.24, 18.49], [-11.34, 5.93, 18.86], [-13.86, 3.77, 19.57], [-13.86, 7.73, 20.83], [-11.34, 1.98, 21.54], [-11.34, 5.2, 21.91], [-13.86, 2.71, 23.26], [-13.86, 5.93, 23.62], [-11.33, 0.14, 24.38], [-11.34, 4.08, 25.5], [-13.91, 1.94, 26.29], [-13.95, 6.74, 26.7], [-11.33, 1.11, 28.1], [-11.34, 5.88, 28.12], [-13.72, 3.89, 28.84], [-9.56, 0.34, 44.39], [-11.45, 6.27, 42.5], [-9.56, 0.34, 40.62], [-11.45, 6.28, 38.79], [-9.56, 0.34, 36.93], [-11.46, 6.24, 35.08], [-9.58, 0.24, 33.26], [-11.43, 6.31, 31.15], [-5.78, 0.34, 44.39], [-7.67, 6.27, 42.5], [-5.78, 0.34, 40.62], [-7.67, 6.28, 38.79], [-5.78, 0.34, 36.93], [-7.68, 6.25, 35.1], [-5.74, 0.17, 33.31], [-7.6, 6.44, 31.2], [-2.0, 0.34, 44.39], [-3.89, 6.27, 42.5], [-2.0, 0.34, 40.62], [-3.89, 6.28, 38.79], [-2.0, 0.34, 36.93], [-3.89, 6.26, 35.16], [-2.04, 0.17, 33.3], [-3.89, 6.53, 30.92], [-13.34, 0.34, 44.39], [-0.11, 6.27, 42.5], [-13.34, 0.34, 40.62], [-0.11, 6.28, 38.79], [-13.34, 0.34, 36.93], [-0.1, 6.24, 35.08], [-13.33, 0.26, 33.24], [-0.18, 6.42, 31.22], [-9.56, 4.3, 44.39], [-11.45, 2.32, 42.5], [-9.56, 4.3, 40.62], [-11.45, 2.32, 38.79], [-9.56, 4.3, 36.93], [-11.45, 2.37, 35.02], [-9.51, 4.45, 33.1], [-11.43, 2.34, 31.59], [-5.78, 4.3, 44.39], [-7.67, 2.32, 42.5], [-5.78, 4.3, 40.62], [-7.67, 2.32, 38.79], [-5.78, 4.3, 36.93], [-7.65, 2.35, 35.04], [-5.68, 4.5, 33.16], [-7.59, 2.27, 31.68], [-2.0, 4.3, 44.39], [-3.89, 2.32, 42.5], [-2.0, 4.3, 40.62], [-3.89, 2.32, 38.79], [-2.0, 4.3, 36.93], [-3.9, 2.35, 35.07], [-2.13, 4.5, 33.13], [-3.91, 2.14, 31.69], [-13.34, 4.3, 44.39], [-0.11, 2.32, 42.5], [-13.34, 4.3, 40.62], [-0.11, 2.32, 38.79], [-13.34, 4.3, 36.93], [-0.14, 2.35, 35.03], [-13.37, 4.44, 33.08], [-0.23, 2.31, 31.65]], "relaxed_positions_A": [[-6.3, 3.78, 6.81], [-8.82, 2.05, 7.38], [-8.83, 6.81, 7.51], [-6.3, 1.15, 8.97], [-6.31, 5.93, 9.28], [-8.82, 3.79, 10.06], [-8.82, 7.76, 11.26], [-6.3, 1.98, 12.01], [-6.3, 5.2, 12.37], [-8.82, 2.71, 13.73], [-8.82, 5.93, 14.09], [-6.3, 0.18, 14.8], [-6.3, 4.13, 16.07], [-8.82, 1.97, 16.77], [-8.82, 6.67, 17.14], [-6.3, 1.24, 18.49], [-6.3, 5.93, 18.86], [-8.82, 3.77, 19.57], [-8.82, 7.73, 20.83], [-6.3, 1.98, 21.54], [-6.3, 5.2, 21.91], [-8.82, 2.71, 23.26], [-8.82, 5.93, 23.62], [-6.29, 0.18, 24.33], [-6.3, 4.01, 25.6], [-8.78, 1.89, 26.29], [-8.72, 6.68, 26.69], [-6.23, 1.05, 28.29], [-6.23, 5.67, 28.51], [-8.98, 3.85, 28.8], [-1.26, 3.78, 6.81], [-3.78, 2.05, 7.38], [-3.79, 6.81, 7.51], [-1.26, 1.15, 8.97], [-1.27, 5.93, 9.28], [-3.78, 3.79, 10.06], [-3.78, 7.76, 11.26], [-1.26, 1.98, 12.01], [-1.26, 5.2, 12.37], [-3.78, 2.71, 13.73], [-3.78, 5.93, 14.09], [-1.26, 0.18, 14.8], [-1.26, 4.13, 16.07], [-3.78, 1.97, 16.77], [-3.78, 6.67, 17.14], [-1.26, 1.24, 18.49], [-1.26, 5.93, 18.86], [-3.78, 3.77, 19.57], [-3.78, 7.73, 20.83], [-1.26, 1.98, 21.54], [-1.26, 5.2, 21.91], [-3.78, 2.71, 23.26], [-3.78, 5.93, 23.62], [-1.27, 0.17, 24.34], [-1.26, 4.02, 25.58], [-3.78, 1.83, 26.26], [-3.8, 6.59, 26.67], [-1.34, 1.03, 28.26], [-1.32, 5.71, 28.44], [-3.72, 3.73, 28.78], [-11.34, 3.78, 6.81], [-13.86, 2.05, 7.38], [-13.87, 6.81, 7.51], [-11.34, 1.15, 8.97], [-11.35, 5.93, 9.28], [-13.86, 3.79, 10.06], [-13.86, 7.76, 11.26], [-11.34, 1.98, 12.01], [-11.34, 5.2, 12.37], [-13.86, 2.71, 13.73], [-13.86, 5.93, 14.09], [-11.34, 0.18, 14.8], [-11.34, 4.13, 16.07], [-13.86, 1.97, 16.77], [-13.86, 6.67, 17.14], [-11.34, 1.24, 18.49], [-11.34, 5.93, 18.86], [-13.86, 3.77, 19.57], [-13.86, 7.73, 20.83], [-11.34, 1.98, 21.54], [-11.34, 5.2, 21.91], [-13.86, 2.71, 23.26], [-13.86, 5.93, 23.62], [-11.34, 0.14, 24.37], [-11.34, 4.06, 25.51], [-13.89, 1.9, 26.29], [-13.94, 6.7, 26.68], [-11.33, 1.03, 28.16], [-11.33, 5.78, 28.18], [-13.74, 3.87, 28.8], [-9.57, 0.44, 44.43], [-11.46, 6.37, 42.53], [-9.56, 0.44, 40.66], [-11.45, 6.37, 38.83], [-9.56, 0.44, 36.96], [-11.46, 6.35, 35.04], [-9.55, 0.38, 33.22], [-11.44, 6.33, 31.21], [-5.78, 0.44, 44.43], [-7.68, 6.37, 42.53], [-5.78, 0.44, 40.66], [-7.67, 6.37, 38.83], [-5.78, 0.44, 36.96], [-7.7, 6.36, 35.11], [-5.77, 0.25, 33.31], [-7.62, 6.44, 31.21], [-2.0, 0.44, 44.43], [-3.9, 6.37, 42.53], [-2.0, 0.44, 40.66], [-3.89, 6.37, 38.83], [-2.0, 0.44, 36.96], [-3.89, 6.39, 35.17], [-2.02, 0.27, 33.3], [-3.89, 6.58, 30.94], [-13.35, 0.44, 44.43], [-0.12, 6.37, 42.53], [-13.34, 0.44, 40.66], [-0.11, 6.37, 38.83], [-13.35, 0.44, 36.96], [-0.1, 6.35, 35.09], [-13.36, 0.4, 33.19], [-0.17, 6.4, 31.23], [-9.57, 4.4, 44.43], [-11.46, 2.42, 42.53], [-9.56, 4.4, 40.66], [-11.45, 2.42, 38.83], [-9.56, 4.4, 36.96], [-11.45, 2.45, 35.04], [-9.48, 4.48, 33.13], [-11.42, 2.5, 31.54], [-5.78, 4.4, 44.43], [-7.68, 2.42, 42.53], [-5.78, 4.4, 40.66], [-7.67, 2.42, 38.83], [-5.78, 4.4, 36.96], [-7.64, 2.42, 35.06], [-5.69, 4.57, 33.22], [-7.5, 2.4, 31.61], [-2.0, 4.4, 44.43], [-3.9, 2.42, 42.53], [-2.0, 4.4, 40.66], [-3.89, 2.42, 38.83], [-2.0, 4.4, 36.96], [-3.9, 2.41, 35.11], [-2.13, 4.56, 33.19], [-3.92, 2.22, 31.71], [-13.35, 4.4, 44.43], [-0.12, 2.42, 42.53], [-13.34, 4.4, 40.66], [-0.11, 2.42, 38.83], [-13.35, 4.4, 36.96], [-0.15, 2.43, 35.05], [-13.4, 4.47, 33.12], [-0.31, 2.44, 31.57]], "largest_force_eV_per_A": 0.033}, "notes_on_the_results": {"warnings": ["The Fermi level has reached r²SCAN's own valence band, whose carriers hold it back, so the barriers are less sure. The edges are read just behind the relaxed atoms.", "A negative barrier's size isn't reliable, since the edges were corrected after the charge had settled, and the k-mesh misses the band's extremum. It means that there is little or no barrier, and that the other is about the gap."]}, "run_times": ["structure search with the learned potential PET-MAD and D3 (154 atoms): 211 s on 16 vCPUs (AMD EPYC).", "r²SCAN+rVV10 potentials and edges of a bulk crystal in our DFT code (12 atoms): 7 s on 16 vCPUs (AMD EPYC).", "HSE06 band edges of a bulk crystal in our DFT code (12 atoms): 13 s on 16 vCPUs (AMD EPYC).", "r²SCAN+rVV10 relaxation of a slab in our DFT code, 5 runs (64 to 154 atoms): 42 to 1,168 s each on 16 vCPUs (Intel Xeon).", "r²SCAN+rVV10 single point of a slab in our DFT code, 5 runs (64 to 154 atoms): 44 to 325 s each on 16 vCPUs (AMD EPYC, Intel Xeon)."]}